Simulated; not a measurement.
{"property": "nucleation of a metal on a surface: a small cluster, flat against heaped", "metal": "Mo", "atoms": 4, "substrate": "bare TiN(111), ending in Ti", "series": ["Mo clusters on bare TiN(111), ending in Ti, by the number of atoms", "Clusters of 4 atoms on bare TiN(111), ending in Ti, by the metal", "Clusters of 4 Mo atoms, by the substrate"], "slab": "The slab was cut from the bulk crystal, with 7 atomic layers, of which 4 are Ti. The lowest 3 are held at the bulk's places. A held layer of O covers its back. Its cell has 96 atoms. This slab's lowest state is magnetic in r²SCAN+rVV10, and more weakly so in RPBE, which wasn't checked against a measurement.", "method": "Plane-wave PAW DFT, with a dipole correction, a 3×3 k-mesh and 0.15 eV of Gaussian smearing, from which the energies are extrapolated to none. PBEsol (cutoff 510 eV) chose the structures. r²SCAN+rVV10 (570 eV) and RPBE (510 eV) relaxed those again wherever they give a value, with no wider search. All are on r²SCAN+rVV10's lattice. In the DFT code each final energy had a search for lower electronic states with collinear spins, which doesn't try every magnetic order. There is no spin–orbit, zero-point or thermal term, and no vibrations were calculated. The free atom is in each method's lowest state, which needn't be the real atom's.", "search": "The learned potentials PET-MAD-S v1.6.0 and PET-OMat-S v1.0.0 (with D3) and a third one relaxed 466 random, grown and altered starts, and any that split or came within 4.3 Å of its periodic image was dropped. PBEsol at 450 eV on a 2×2 k-mesh shifted off Γ began to relax 17 of their low structures, and went on with 5, of which 2 had the full settings. A potential also chose some of the relaxations' steps, but every structure here ends on DFT's own forces (at most 0.06 eV/Å, or 0.08 in the other relaxed methods).", "definitions": "A cluster is heaped if an atom sits on top of others, or stands over 1.2 Å above one and clearly further from the slab, so an upright one counts. Any other is called flat, and can be tilted, puckered or even three-dimensional. Either may be a saddle. One under which a bond of the slab has parted counts apart, as reacted. Reactions, alloying and defects weren't searched for. But for their difference, the energies are of the lower of flat and heaped, and a positive binding is a gain.", "known_errors": "This method missed our own marks against measurements. In r²SCAN+rVV10, dimers' binding on metals had a median error of 47% (0.09 eV; always guessing the measured median gives 34%), too strong in 6 of 14, with the right sign in 10 of 11 changes over 0.1 eV. Lone atoms' binding, nearly all on metals, had a median error of 26% (0.53 eV; always guessing the measured median gives 15%), too strong in 21 of 26, with the right sign in 48 of 62 changes over 0.1 eV. Whether the flat cluster of six is the lower gave the observed wetting in 50 of 59 pairs, and wrongly said 'wets' in 9 and 'does not wet' in 0, while guessing that metals alone are wetted gets 50. No nitride, silica or passivated face was among these. A search of twice the effort from another seed, on 25 random pairs of this sort, ended over 0.1 eV lower for 8 of 129 structures and as much higher for 1 (by at most 1.2 eV, or 11% of that one's binding against free atoms). It found 6 forms that the first hadn't, and missed 3. With a denser mesh (and a metal one layer thicker) or a wider sheet, the binding per atom of 12 clusters of four against free atoms moved by at most 0.09 eV (2%). Heaped less flat moved by at most 0.11 eV (10% of its mean size), but for one case whose new search missed the lowest heap, by 2.0 eV.", "doubts": ["Some of these results are doubtful; see the notes after them."], "energies_eV": {"heaped less flat, for the whole cluster (positive if flat is lower)": {"PBEsol": 1.34, "r²SCAN+rVV10": 1.35, "RPBE": 1.16}, "binding per atom, against lone adatoms": {"PBEsol": 1.01, "r²SCAN+rVV10": 0.94, "RPBE": 0.89}, "binding of the last atom, against a lone adatom": {"PBEsol": 1.51, "r²SCAN+rVV10": 1.44, "RPBE": 1.28}, "energy per atom over the bulk metal": {"PBEsol": 1.05, "r²SCAN+rVV10": 1.07, "RPBE": 0.84}, "binding per atom, against free atoms": {"PBEsol": 6.07, "r²SCAN+rVV10": 4.92, "RPBE": 4.81}, "binding against two clusters, of 2 and 2 atoms": {"PBEsol": 0.86, "r²SCAN+rVV10": 0.9, "RPBE": 0.63}}, "agreement_on_the_sign": {"heaped less flat, for the whole cluster (positive if flat is lower)": "all 3 methods agree", "binding per atom, against lone adatoms": "all 3 methods agree"}, "structures_in_PBEsol": {"surface_cell_ang": [[10.35, 0.0], [-5.17, 8.96]], "flat": {"shape": "planar", "raised_atoms": 0, "distances_between_neighbours_ang": [2.33, 2.35, 2.52, 2.56, 2.88], "each_atom's_nearest_in_the_slab_ang": ["Ti 2.56, Ti 2.59", "Ti 2.61, Ti 2.63", "Ti 2.57, Ti 2.65", "Ti 2.58, Ti 2.60, Ti 2.89"], "heights_over_the_clean_slab's_highest_atom_but_H_ang": [2.16, 2.12, 2.11, 2.14], "largest_move_of_a_slab_atom_but_H_ang": 0.14, "bader_charge_e": -1.94, "atoms'_Hirshfeld_moments_muB": [0.0, 0.0, 0.0, 0.0], "moment_of_the_cell_muB": 0.0, "work_function_eV": 3.73, "binding_within_the_cluster_lifted_off_and_frozen_eV": 10.81, "binding_of_that_frozen_cluster_to_the_slab_eV": 13.47, "distance_to_its_periodic_image_ang": 6.4, "atoms_from_its_middle_ang": ["Mo 1.00 1.69 0.03", "Mo -1.18 0.84 -0.01", "Mo 1.18 -0.82 -0.02", "Mo -1.00 -1.71 0.00"], "nearest_slab_atoms_ang": ["Ti -0.02 2.78 -2.05", "Ti -0.01 -0.09 -2.18", "Ti -2.52 -1.57 -2.07", "Ti 2.48 1.35 -2.07", "Ti -0.04 -2.99 -2.04", "Ti -2.56 1.36 -2.17", "Ti 2.52 -1.58 -2.18", "N 0.85 1.40 -3.30", "N 0.84 -1.62 -3.30"]}, "heaped": {"shape": "three-dimensional", "raised_atoms": 1, "distances_between_neighbours_ang": [2.28, 2.28, 2.28, 2.91, 2.91, 2.91], "each_atom's_nearest_in_the_slab_ang": ["Ti 2.63, Ti 2.63, Ti 2.70", "Ti 2.63, Ti 2.63, Ti 2.70", "Ti 3.95", "Ti 2.63, Ti 2.63, Ti 2.70"], "heights_over_the_clean_slab's_highest_atom_but_H_ang": [2.07, 2.07, 3.62, 2.07], "largest_move_of_a_slab_atom_but_H_ang": 0.07, "bader_charge_e": -1.63, "atoms'_Hirshfeld_moments_muB": [0.0, 0.0, 0.0, 0.0], "moment_of_the_cell_muB": 0.0, "work_function_eV": 3.91, "binding_within_the_cluster_lifted_off_and_frozen_eV": 9.61, "binding_of_that_frozen_cluster_to_the_slab_eV": 13.33, "distance_to_its_periodic_image_ang": 8.0, "atoms_from_its_middle_ang": ["Mo 0.84 1.45 -0.39", "Mo 0.84 -1.45 -0.39", "Mo 0.00 0.00 1.16", "Mo -1.68 0.00 -0.39"], "nearest_slab_atoms_ang": ["Ti 1.68 0.00 -2.42", "Ti -0.84 1.45 -2.42", "Ti -0.84 -1.45 -2.42", "Ti 1.69 -2.93 -2.48", "Ti 1.69 2.93 -2.48", "Ti -3.38 0.00 -2.48"]}}, "lone_adatom": {"binding_against_the_free_atom_eV": {"PBEsol": 5.06, "r²SCAN+rVV10": 3.98, "RPBE": 3.92}, "in_PBEsol": {"each_atom's_nearest_in_the_slab_ang": ["Ti 2.46, Ti 2.46, Ti 2.46"], "heights_over_the_clean_slab's_highest_atom_but_H_ang": [1.83], "largest_move_of_a_slab_atom_but_H_ang": 0.09, "bader_charge_e": -0.76, "atoms'_Hirshfeld_moments_muB": [-0.2], "moment_of_the_cell_muB": 3.6, "work_function_eV": 4.39}}, "free_atom's_unpaired_electrons": {"PBEsol": 6.0, "r²SCAN+rVV10": 6.0, "RPBE": 6.0}, "bulk_metal_cohesive_energy_eV": {"PBEsol": 7.12, "r²SCAN+rVV10": 5.99, "RPBE": 5.65}, "clean_slab_in_PBEsol": {"work_function_eV": 4.6}, "other_runs": "Those of the lone adatom, the clean slab and the other references are in this pair's record of two atoms, and each smaller cluster's in its own.", "notes_on_the_results": {"doubts": ["Under the lone adatom, the slab's own moment changed by -3 μB in PBEsol.", "Under the flat cluster of 3, the slab's own moment changed by -7 μB in PBEsol.", "Under the flat cluster, the slab's own moment changed by -7 μB in PBEsol.", "Under the heaped cluster, the slab's own moment changed by -7 μB in PBEsol.", "The program questioned the state or energy of the lone adatom in PBEsol (unconfirmed_state), the lone adatom in r²SCAN+rVV10 (unconfirmed_state), the lone adatom in RPBE (unconfirmed_state), the flat cluster of 3 in r²SCAN+rVV10 (unconfirmed_state), the flat cluster in r²SCAN+rVV10 (unconfirmed_state), the heaped cluster in r²SCAN+rVV10 (unconfirmed_state) and the heaped cluster in RPBE (unconfirmed_state).", "The clean slab is magnetic in PBEsol, r²SCAN+rVV10 and RPBE, which may be an artefact, and the energies there include whatever of that magnetism the metal quenches."]}, "run_times": ["relaxations with a learned potential, and not DFT, 5 runs (100 atoms): 1 to 21 s each on one shared H100.", "search for a cluster's structures on the learned potential PET-MAD-S v1.6.0 (100 atoms): 428 s on 8 vCPUs (AMD EPYC).", "search for a cluster's structures on the learned potential PET-OMat-S v1.0.0 (100 atoms): 633 s on 8 vCPUs (AMD EPYC).", "PBEsol points of a first look at a cluster, in the DFT code, 9 runs (100 atoms): 116 to 148 s each on 16 vCPUs (AMD EPYC).", "PBEsol points of a first look at a cluster (first steps chosen on PET-MAD-S v1.6.0, corrected to them), in the DFT code, 4 runs (100 atoms): 131 to 200 s each on 16 vCPUs (AMD EPYC).", "PBEsol points of a first look at a cluster (first steps chosen on PET-OMat-S v1.0.0, corrected to them), in the DFT code, 4 runs (100 atoms): 128 to 218 s each on 16 vCPUs (AMD EPYC).", "PBEsol points that relax a cluster, in the DFT code, 3 runs (100 atoms): 61 to 88 s each on 16 vCPUs (AMD EPYC).", "PBEsol points that relax a cluster (first steps chosen on PET-OMat-S v1.0.0, corrected to them), in the DFT code, 2 runs (100 atoms): 134 to 214 s each on 16 vCPUs (AMD EPYC).", "PBEsol points that relax a cluster, with the search for lower states (first steps chosen on PET-OMat-S v1.0.0, corrected to them), in the DFT code (100 atoms): 475 s on 32 vCPUs (AMD EPYC).", "PBEsol points that relax a cluster, with the search for lower states, in the DFT code (100 atoms): 274 s on 32 vCPUs (AMD EPYC).", "r²SCAN+rVV10 points that relax a cluster, with the search for lower states (first steps chosen on PET-OMat-S v1.0.0, corrected to them), in the DFT code (100 atoms): 1,195 s on 32 vCPUs (Intel Xeon).", "RPBE points that relax a cluster, with the search for lower states (first steps chosen on PET-OMat-S v1.0.0, corrected to them), in the DFT code (100 atoms): 906 s on 32 vCPUs (Intel Xeon).", "PBEsol single points of a cluster lifted off its slab, with the search for lower states, in the DFT code, 2 runs (4 atoms): 54 to 102 s each on 8 vCPUs (AMD EPYC, Intel Xeon).", "r²SCAN+rVV10 points that relax a cluster, with the search for lower states, in the DFT code (100 atoms): 685 s on 32 vCPUs (AMD EPYC).", "RPBE points that relax a cluster, with the search for lower states, in the DFT code (100 atoms): 745 s on 32 vCPUs (Intel Xeon)."]}